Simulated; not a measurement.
{"formula": "Fr2NaAlH6", "space_group": "Fm-3m", "property": "effective masses", "method": {"name": "r²SCAN without spin–orbit coupling or phonons, as the bare bands' conductivity masses, averaged over each edge's carriers at 300 K", "program": "The DFT code and BoltzTraP2 26.3.1", "known_error": "In our tests against HSE06 with spin–orbit coupling, r²SCAN's mean masses were 8% off for the electrons of 12 semiconductors and 13% off for the holes of nine, which were mostly too light."}, "notes": ["The distance to the next band is the least at one k-point, among the states within 0.1 eV of the edge.", "The remaining notes are on the crystal's structure and ground state.", "Nearly all the compounds of Fr from which the hull is built are copies of like elements' compounds, so a missing competing phase is likelier than usual.", "The gap in r²SCAN is typically 20 to 30% too narrow, by our tests."], "values": {"electron_mass_mₑ": 0.38, "electron_density_of_states_mass_mₑ": 0.37, "effective_density_of_conduction_states_at_300_K_per_cm3": 5.7e+18, "conduction_bottom_at": "Γ", "distance_to_the_next_conduction_band_eV": 3.68, "hole_mass_mₑ": 2.4, "hole_density_of_states_mass_mₑ": 4.3, "effective_density_of_valence_states_at_300_K_per_cm3": 2.2e+20, "valence_top_at": "X", "distance_to_the_next_valence_band_eV": 0.4}, "structure": {"cell": {"a": 8.753}, "sites": [["Fr", "8c", 0.25, 0.25, 0.25], ["Na", "4a", 0, 0, 0], ["Al", "4b", 0.5, 0.5, 0.5], ["H", "24e", 0.2948, 0, 0]], "relaxed_in": "r²SCAN", "starting_structure": "a guess, made by putting other elements into another crystal's structure, with its cell estimated from like compounds, by learned potentials and a fit to DFT's volumes"}, "ground_state": {"method": "r²SCAN", "program": "dft", "energy_above_hull_meV_per_atom": 9, "magnetic_order": "none"}, "run_times": {"this_property": ["r²SCAN single point with band energies, 4 runs (10 atoms, 4×4×4 k-mesh): from 6 s (bands at 20 k-points) to 14 s (bands at 111 k-points) on 4 vCPUs (Intel Xeon), summing to 34 s.", "r²SCAN single point with band energies, 2 runs (10 atoms, 4×4×4 k-mesh, bands at 320 k-points): 9 to 11 s each on 16 vCPUs (Intel Xeon).", "BoltzTraP2, band interpolation and Boltzmann transport (10 atoms, 3 bands, 128 irreducible k-points): 8 s on 4 vCPUs (AMD EPYC).", "Together these used 8.1 vCPU-minutes."]}}